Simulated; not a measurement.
{"formula": "CaYAg3", "space_group": "Cmcm", "property": "Bader charges", "method": {"name": "r²SCAN, with Bader's analysis of the density", "program": "our DFT code", "known_error": "In our tests on over 100 crystals, our DFT code's and VASP's mean charges of an element differed by 0.01 e in the median, and by about 0.3 e at most, in perchlorates, where our DFT code's match a calculation with all the electrons."}, "notes": ["Sites are numbered by element in the order of the structure's list, and are given only where an element's atoms differ by 0.05 e or more.", "A Bader charge is not an oxidation state: in a salt it's usually smaller, and in an alloy it also counts how the atoms share the space.", "Our own script averages the atoms' charges, and gives any maximum of the density on a bond between two like atoms of a non-metal or metalloid to those atoms.", "Electrons between the atoms, as in an electride, count as an atom's unless the density has a maximum there."], "structure": {"cell": {"a": 3.634, "b": 27.9, "c": 4.716}, "sites": [["Ca", "4c", 0, 0.2064, 0.25], ["Y", "4c", 0, 0.9277, 0.25], ["Ag", "4c", 0, 0.3283, 0.25], ["Ag", "4c", 0, 0.5225, 0.25], ["Ag", "4c", 0, 0.6182, 0.25]], "relaxed_in": "r²SCAN", "starting_structure": "a guess, made by putting other elements into a known structure and scaling its cell"}, "values": {"mean_charges_e": {"Ca": 1.3, "Y": 1.71, "Ag": -1.0}, "charges_of_unlike_sites_e": {"Ag1": -1.28, "Ag2": -0.83, "Ag3": -0.89}, "mean_basin_volumes_Å3": {"Ca": 16.0, "Y": 17.5, "Ag": 28.7}}, "ground_state": {"method": "r²SCAN", "program": "our DFT code", "energy_above_hull_meV_per_atom": 72, "magnetic_order": "none"}, "run_times": {"this_property": ["Our DFT code, r²SCAN single point with Bader charges (10 atoms, 495 k-points): 17 s on 16 vCPUs (AMD EPYC)."]}}